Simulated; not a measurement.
{"reaction": "Cu(P(CH3)3)(acac) + SiH4 → Cu(P(CH3)3)(SiH3) + Hacac", "what": "Silylation in the gas: the SiH3 of SiH4 takes the place of acac on Cu, and that leaves with its H.", "abbreviations": {"Hacac": "acetylacetone (enol), C5H8O2", "acac": "acetylacetonate, C5H7O2"}, "about": "One reaction of two uncharged molecules in the gas. The first is a precursor for atomic layer or chemical vapour deposition, a fragment of one or the product of its earlier exchanges, and the other a co-reactant, etchant, by-product or radical that it may meet. Such reactions run where doses overlap, and are only analogues of those on a surface. The reaction was listed by rule, so the same pair may react faster in another way, and its molecules may never have been made. Each is taken as a monomer, though some, such as BH3 and many of Al's, dimerise. Formulas show which atoms are joined, and no multiple bonds.", "method": {"program": "PySCF 2.15.1, in Gaussian basis sets with density fitting. Elements beyond Kr have scalar-relativistic core potentials, and lighter ones no relativity.", "search": "The learned potential OrbMol-v2 searched each molecule's shapes, conformers and spins. It sought the path from random guesses with the bonds half made, and by drawing the free molecules together, and followed each saddle down on both sides. Isomers of one complex are taken to interconvert freely.", "structures": "The lowest few forms of each molecule and the lowest path's saddles were relaxed in ωB97X-D3(BJ), in def2-TZVP with def2-SVP on C and H. So were that path's intermediates, and the reactants' complex and the deepest one where the potential binds them by over 34 kJ/mol, in one whole spin. That functional also gave the harmonic vibrations (by finite differences), the dipoles, the Mayer bond orders and the Hirshfeld charges, whose free atoms are spherical, spin-restricted Hartree–Fock ones.", "energies": "Single points on those structures in def2-TZVPD, with no counterpoise correction. ωB97M-V is the main method, and each molecule has the spin that is lowest in it. Open shells are unrestricted, and so is a singlet saddle, pair's complex or molecule with a partly filled d shell, where ωB97X-D3(BJ) finds that lower. Those states were tested for stability only in that functional, from which the others start. The d⁰ molecules of Cr, Ru and Os were tested too, unless a doubt says otherwise, but are taken as open shells only where all four functionals prefer that by 8 kJ/mol or more, since exact exchange favours it. Other singlet molecules are restricted and untested. r²SCAN has no exact exchange, and usually puts barriers too low. Spin–orbit coupling is left out, but for the levels of free O, OH and halogen atoms, which are from separate first-order PBE0 runs in our DFT code.", "thermal_terms": "Ideal gases at 1 bar, of rigid rotors with unscaled harmonic vibrations, each in one conformer. The entropy of modes under about 100 cm⁻¹ is damped by Grimme's formula. All the methods share these terms.", "rates": "Transition-state theory from the free reactants over each saddle, with Eckart's tunnelling. That is in series with their meeting, as hard spheres 5 Å across, and with the products' parting, by detailed balance with such a meeting (or for a single product, with its falling apart at kT/h). They're forward rates, in the limit of high pressure, with any complex in a steady state. An error of 10 kJ/mol changes one eightfold at 300 °C. The shared entropies' error can be tenfold too, and isn't in the spread."}, "known_errors": ["Against measurements on small molecules, ωB97M-V missed three of our five marks. Its reaction enthalpies are off by 7 kJ/mol on average (8%) in 27 cases with no transition metal, which passed, and by 20 (24%) in 14 with one, which missed. Its 16 rates of abstraction are off threefold on average, which passed. Its 12 other rates are off twentyfold, and their changes between like cases by 106%, which missed. The worst are its only two of transition metals: Ti(NMe2)4 with NH3 is ten million times too slow, for no known reason, and Fe(CO)4 with H2, which changes spin, 20,000 times too fast. Its 20 activation energies are off by 7 kJ/mol (42%), which missed. In that order CCSD(T), which lacks that Ti case, is off by 6%, 16%, elevenfold, eightfold and 21%. Four more cases have no calculated rate. Nearly all the rates are of silanes and germanes, and none is of Mo, W, Ru, Rh or Ir, nor of an exchange between centres, a silylation, an addition to an oxo or a transfer of O.", "In 47 random cases with a rate, most of them small, a separate search from other random starts gave one over ten times higher in 1 (2%), by 300,000 times, and over ten times lower in 2.", "DFT refines only the potential's lowest saddle for a stage, unless that fails. "], "molecules": {"Cu(P(CH3)3)(acac)": {"spin": "singlet", "reacting_bonds": ["Cu–O 1.99 Å, order 0.41; summed over that group's 2 donor atoms, 0.83"], "charges_e": ["Cu +0.29"], "dipole_D": 3.92, "symmetry_number": 1}, "SiH4": {"spin": "singlet", "reacting_bonds": ["H–Si 1.48 Å, order 0.96"], "dipole_D": 0.0, "symmetry_number": 12}, "Cu(P(CH3)3)(SiH3)": {"spin": "singlet", "reacting_bonds": ["Cu–Si 2.30 Å, order 0.96"], "charges_e": ["Cu +0.14"], "dipole_D": 9.17, "symmetry_number": 3}, "Hacac": {"spin": "singlet", "reacting_bonds": ["H–O 1.01 Å, order 0.86"], "dipole_D": 3.23, "symmetry_number": 1}}, "reaction_enthalpy_at_298_K_kJ_mol": {"ωB97M-V": 84.5, "PW6B95-D3(BJ)": 80.3, "PBE0-D3(BJ)": 70.6, "r²SCAN-D4": 92.0, "range": "21.4 kJ/mol, 26% of their mean size", "signs": "agree"}, "of_which_zero_point_kJ_mol": 8.5, "reaction_entropy_at_298_K_J_mol_K": 34.9, "ωB97M-V_reaction_free_energy_at_1_bar_kJ_mol": {"100 °C": 71.3, "200 °C": 67.5, "300 °C": 63.8, "400 °C": 60.0}, "paths": [{"whole_spin": "singlet", "tries": 160, "path": "The lowest found. A lower one may exist.", "stages": [{"saddle_between": "the reactants' complex and the products' complex, by descents on the potential, whose saddle is like this one", "imaginary_mode_cm-1": "1311i", "enthalpy_over_the_free_reactants_at_298_K_kJ_mol": {"ωB97M-V": 115.2, "PW6B95-D3(BJ)": 109.2, "PBE0-D3(BJ)": 89.9, "r²SCAN-D4": 89.7, "range": "25.5 kJ/mol, 25% of their mean size", "signs": "agree"}, "of_which_zero_point_kJ_mol": -4.4, "entropy_at_298_K_J_mol_K": -134.7, "parting": ["Cu–O 1.98 Å, order 0.41; summed over that group's 2 donor atoms, 0.46", "H–Si 1.89 Å, order 0.33"], "forming": ["Cu–Si 2.35 Å, order 0.66", "H–O 1.27 Å, order 0.34"], "other_bonds_between_the_two": ["Cu–H 1.78 Å, order 0.19"], "charge_on_the_first_reactants_atoms_e": 0.22, "structure_Å": "Cu 0.00 0.00 0.00; C 4.76 -1.29 0.27; H 5.20 -0.29 0.44; H 5.20 -2.01 0.97; H 4.99 -1.58 -0.76; C 3.25 -1.18 0.41; O 2.71 -0.35 -0.41; C 2.61 -1.97 1.37; H 3.27 -2.56 2.01; C 1.22 -2.28 1.48; C 0.83 -3.36 2.46; H 0.43 -4.22 1.89; H 0.02 -2.99 3.10; H 1.66 -3.71 3.08; O 0.27 -1.79 0.81; C -3.05 -0.72 -1.64; H -3.50 -1.07 -0.70; H -3.83 -0.30 -2.29; H -2.58 -1.59 -2.13; P -1.76 0.51 -1.26; C -2.71 1.93 -0.63; H -3.16 1.66 0.34; H -2.03 2.77 -0.47; H -3.51 2.22 -1.33; C -1.24 1.08 -2.91; H -2.10 1.42 -3.51; H -0.73 0.27 -3.44; H -0.53 1.91 -2.79; Si 1.05 2.02 0.58; H -0.04 2.38 1.55; H 0.92 3.00 -0.54; H 1.75 0.34 0.05; H 2.32 2.39 1.28"}], "lowest_complexes_found": [{"what": "the products' complex", "enthalpy_over_the_free_reactants_at_298_K_kJ_mol": {"ωB97M-V": 43.7, "PW6B95-D3(BJ)": 38.2, "PBE0-D3(BJ)": 32.1, "r²SCAN-D4": 53.0, "range": "20.9 kJ/mol, 50% of their mean size", "signs": "agree"}, "entropy_at_298_K_J_mol_K": -136.5, "parting": ["Cu–O 2.98 Å, order 0.00", "H–Si 4.29 Å, order 0.00"], "forming": ["Cu–Si 2.30 Å, order 0.94", "H–O 1.00 Å, order 0.86"], "other_bonds_between_the_two": ["O–H 1.60 Å, order 0.16"], "charge_on_the_first_reactants_atoms_e": 0.28}]}], "rates": {"°C": [100, 200, 300, 400], "log10_rate_constant_cm3_per_molecule_and_s": {"ωB97M-V": [-29.2, -25.8, -23.6, -22.0], "PW6B95-D3(BJ)": [-28.3, -25.2, -23.1, -21.5], "PBE0-D3(BJ)": [-25.7, -23.1, -21.3, -20.0], "r²SCAN-D4": [-26.1, -23.3, -21.5, -20.2], "range": [3.5, 2.7, 2.3, 2.0]}, "ωB97M-V_log10_chance_per_collision": [-19.8, -16.5, -14.3, -12.8], "ωB97M-V_limited_at_300_°C_by": "a saddle", "ωB97M-V_tunnelling_factor_at_the_highest_saddle": [3.1, 2.0, 1.6, 1.4]}, "run_times": ["search over shapes, conformers and spins, with the learned potential OrbMol-v2 (28 atoms): 76 s on 16 vCPUs (AMD EPYC).", "ωB97X-D3(BJ) relaxations and vibrations, and single points in four functionals, in PySCF (28 atoms): 3,054 s on 16 vCPUs (AMD EPYC).", "search over shapes, conformers and spins, with the learned potential OrbMol-v2, 3 runs (5 to 18 atoms): 13 to 67 s each on 4 vCPUs (AMD EPYC, Intel Xeon).", "ωB97X-D3(BJ) relaxations and vibrations, and single points in four functionals, in PySCF (5 atoms): 24 s on 4 vCPUs (AMD EPYC).", "ωB97X-D3(BJ) relaxations and vibrations, and single points in four functionals, in PySCF, 2 runs (15 to 18 atoms): 399 to 631 s each on 8 vCPUs (AMD EPYC).", "search for a reaction's path, with the learned potential OrbMol-v2, 2 runs (33 atoms): 1,274 to 1,714 s each on 16 vCPUs (AMD EPYC, Intel Xeon).", "ωB97X-D3(BJ) saddle search and vibrations, and single points in four functionals, in PySCF (33 atoms): 5,768 s on 16 vCPUs (AMD EPYC).", "ωB97X-D3(BJ) relaxation of a complex, its vibrations, and single points in four functionals, in PySCF (33 atoms): 5,627 s on 16 vCPUs (AMD EPYC)."]}